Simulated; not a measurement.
{"formula": "Sr4HfZr3O12", "space_group": "P-1", "property": "Bader charges", "method": {"name": "r²SCAN, with Bader's analysis of the density", "program": "our DFT code", "known_error": "In our tests on over 100 crystals, our DFT code's and VASP's mean charges of an element differed by 0.01 e in the median, and by about 0.3 e at most, in perchlorates, where our DFT code's match a calculation with all the electrons."}, "notes": ["A Bader charge is not an oxidation state: in a salt it's usually smaller, and in an alloy it also counts how the atoms share the space.", "Our own script averages the atoms' charges, and gives any maximum of the density on a bond between two like atoms of a non-metal or metalloid to those atoms.", "The values leave out spin–orbit coupling.", "The remaining notes are on the crystal's structure and ground state.", "The gap in r²SCAN is typically 20 to 30% too narrow, by our tests."], "values": {"mean_charges_e": {"Sr": 1.62, "Hf": 2.68, "Zr": 2.65, "O": -1.42}, "mean_basin_volumes_Å3": {"Sr": 16.4, "Hf": 9.8, "Zr": 9.9, "O": 14.3}}, "structure": {"cell": {"a": 5.787, "b": 5.829, "c": 8.198, "alpha": 89.99, "beta": 89.99, "gamma": 90}, "sites": [["Sr", "2i", 0.0065, 0.5296, 0.7507], ["Sr", "2i", 0.4936, 0.0294, 0.7507], ["Hf", "1a", 0, 0, 0], ["Zr", "1b", 0, 0, 0.5], ["Zr", "1e", 0.5, 0.5, 0], ["Zr", "1h", 0.5, 0.5, 0.5], ["O", "2i", 0.0727, 0.0174, 0.2489], ["O", "2i", 0.2135, 0.2862, 0.5385], ["O", "2i", 0.2158, 0.2821, 0.9617], ["O", "2i", 0.2821, 0.784, 0.9615], ["O", "2i", 0.2864, 0.7863, 0.5389], ["O", "2i", 0.4265, 0.5181, 0.2498]], "relaxed_in": "r²SCAN", "starting_structure": "a guess, made by putting other elements into another crystal's structure, and relaxing or resizing it with learned potentials"}, "ground_state": {"method": "r²SCAN", "program": "our DFT code", "energy_above_hull_meV_per_atom": 0, "magnetic_order": "none"}, "run_times": {"this_property": ["Our DFT code, r²SCAN single point with Bader charges (20 atoms, 150 k-points): 21 s on 16 vCPUs (AMD EPYC)."]}}